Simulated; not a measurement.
{"formula": "Y3Mg2Sb3O14", "space_group": "R-3m", "property": "orbital make-up of the electronic states", "method": {"name": "r²SCAN, with Löwdin's projections of the states", "program": "our DFT code", "known_error": "In our tests on 61 crystals, our DFT code and VASP agreed within 0.05 eV on a centre and 1 point on a share nine times in ten, but another choice of orbitals often changes a share by 10 to 60% of itself, and typically moves a centre by 0.1 eV, or by 0.3 for an early metal's d and 0.7 for a metal's p."}, "notes": ["Our DFT code projects the states on free atoms' orbitals, made orthogonal by Löwdin's method, and our own script averages over energy, so counts and shares are approximate.", "A shell's centre is the mean energy of the middle 80% of its filled states, over all its element's atoms, and its marks are the means around their 10% and 90% points. Its count includes its share of the bonds, so a formally empty shell has one too.", "What a shell has below the lowest energy that is counted, as in the 2s bands of N, O and F, is left out, so its count can be short.", "Energies are from the valence-band top, and states are counted down to −12 eV, or −17 for Sb 5s. A shell may have gaps between its marks, so its centre is a mean and needn't be a level. Weight in a distant band can pull a mark far out, and the centre too.", "The shares of the highest filled and the lowest empty state are means over any states that are degenerate with them. Those within 0.3 eV can differ, since a flatter band nearby can outweigh that state.", "The rest of the states lies in shells that aren't named, such as most elements' outer s, or in no orbital, as between the atoms. At the lowest empty state it is so large that the named shells are a poor description. Most metals' empty p shells aren't projected on, so their neighbours' counts and shares take in part of that weight.", "The d shell of Y is wide enough to take in part of the neighbours' states, so its weight in the filled states can be too high.", "These states are calculated without spin–orbit coupling, which would split Sb 5p.", "The remaining notes are on the crystal's structure and ground state.", "The gap in r²SCAN is typically 20 to 30% too narrow, by our tests."], "values": {"filled_shells": {"Y 4d": {"electrons_per_atom": 1.1, "centre_eV": -2.11, "lower_mark_eV": -4.2, "upper_mark_eV": -0.8}, "Sb 5s": {"electrons_per_atom": 0.7, "centre_eV": -7.76, "lower_mark_eV": -9.6, "upper_mark_eV": -4.6}, "Sb 5p": {"electrons_per_atom": 1.1, "centre_eV": -4.48, "lower_mark_eV": -6.6, "upper_mark_eV": -2.3}, "O 2p": {"electrons_per_atom": 5.1, "centre_eV": -1.97, "lower_mark_eV": -5.0, "upper_mark_eV": -0.4}}, "shares_within_0.3_eV_of_the_valence_band_top_percent": {"O 2p": 96, "Y 4d": 1, "the rest": 2}, "shares_within_0.3_eV_of_the_conduction_band_bottom_percent": {"Sb 5s": 34, "O 2p": 27, "Y 4d": 2, "the rest": 37}, "shares_of_the_highest_filled_state_percent": {"O 2p": 98, "the rest": 2}, "shares_of_the_lowest_empty_state_percent": {"Sb 5s": 33, "O 2p": 23, "Y 4d": 1, "the rest": 42}}, "structure": {"cell": {"a": 7.315, "c": 17.252}, "sites": [["Y", "9d", 0.5, 0, 0.5], ["Mg", "3a", 0, 0, 0], ["Mg", "3b", 0, 0, 0.5], ["Sb", "9e", 0.5, 0, 0], ["O", "6c", 0, 0, 0.1168], ["O", "18h", 0.136, 0.864, 0.6891], ["O", "18h", 0.146, 0.854, 0.4444]], "relaxed_in": "r²SCAN", "starting_structure": "a guess, made by putting other elements into another crystal's structure, and relaxing or resizing it with learned potentials"}, "ground_state": {"method": "r²SCAN", "program": "our DFT code", "energy_above_hull_meV_per_atom": 0, "magnetic_order": "none"}, "run_times": {"this_property": ["Our DFT code, r²SCAN single point with density of states (22 atoms, 5×5×5 k-mesh, 10×10×10 k-mesh for the density of states): 25 s on 16 vCPUs (AMD EPYC)."]}}